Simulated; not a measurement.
{"material": "Pmn2₁ Cu₂HgSiS₄(010) on R-3m GeSb₂Te₄(0001)", "family": "junctions of semiconductors and insulators", "design": {"substrate": "GeSb2Te4", "film": "Cu2HgSiS4", "fit": 1}, "method": "One abrupt interface between two stoichiometric slabs in vacuum, at 0 K, with the film strained to the substrate. Indices are on the axes of each space group's standard setting. Each crystal was relaxed beforehand in r²SCAN+rVV10 in VASP. The learned potential PET-MAD ranked its faces and endings, and with D3 chose the arrangement, and but for magnetic metals and some other magnets set the film's thinning and inner displacements and each slab's far face, which DFT holds as they are. r²SCAN+rVV10 in our DFT code (PAW, 480 eV, dipole correction) relaxed up to 6 Å on each side of the interface, and the same atoms of each slab alone, for up to three pairs of endings. The values are those of the pair with the highest work of separation less the cost of its two cuts, which is the potential's less what the bare slabs gain in DFT. Band edges are those of the unstrained bulk crystals in HSE06, plus any spin–orbit shift, lined up by the atoms' potentials in each slab's middle, and followed to the interface along any field there. The spin–orbit shifts of GeSb₂Te₄ are HSE06's own, on that build. They're how far the whole zone's edges move, against the mean potential, when the coupling is turned on. The spin–orbit shifts of Cu₂HgSiS₄ are from r²SCAN in VASP.", "check_against_measurements": {"summary": "The valence offsets were compared with published measurements on 103 pairs, whatever face was measured, and the conduction offsets on 40, many of them derived from measured gaps. They were 0.91 and 0.93 eV off (root mean square). Half of the valence offsets were within 0.38 eV, but 19 missed by over 1 eV, and the worst by 3.9 eV. Sorted afterwards, those with a face that is said to be made neutral by a partly filled plane, or with a warning of a field, did no better than predicting no change, and those with a gap of over 6 eV were about 1.2 eV off. The work and the dipole are unchecked. About a fifth of the library was added after this comparison: most of its magnets, ordered alloys and semimetals, every crystal of over 24 atoms, and those with Pr, Nd or a noble gas.", "properties": {"valence offset": {"bar": "missed, with a mean error in a change of 0.92 eV, against a bar of 0.35 and 1.76 for predicting no change", "least_change_taken_as_resolved": "0.95 eV"}, "conduction offset": {"bar": "missed, with a mean error in a change of 0.70 eV, against a bar of 0.35 and 1.42 for predicting no change", "least_change_taken_as_resolved": "0.95 eV"}}}, "known_limit": "Our DFT code often warns that a k-mesh, which is shifted off Γ, lacks the crystal's symmetry. For 107 bulk crystals with that warning, the HSE06 gaps were within 0.1 eV of VASP's. Its effect on the slabs is untested.", "warnings": ["GeSb₂Te₄ is a small ordered cell, which stands for a crystal whose mixed atoms are usually disordered. Its gap and band edges may differ from a random one's by a few tenths of an eV.", "Nothing tests how far the two crystals would react in time, or whether this interface could be grown. Other faces, endings or oxygen contents can give very different values."], "caution": "Some of these results are doubtful; see the notes after them.", "substrate": {"formula": "GeSb2Te4", "space_group": "R-3m", "lattice_lengths_A": [4.26, 4.26, 41.25], "face": "(0001)", "cells_in_the_ending": 1, "outer_planes_before_relaxing": "Te, Sb at 1.7 Å", "on_the_relaxed_bare_face": "each element's outermost atom lies at a depth of 0.0 Å for Te, 1.7 Å for Sb and 5.4 Å for Ge", "hse06_gap_eV": 0.12, "r2scan_rvv10_gap_without_spin_orbit_coupling_eV": 0.31, "spin_orbit_coupling_included": true, "bare_ionisation_energy_eV": 4.59, "bare_electron_affinity_eV": 4.46}, "film": {"formula": "Cu2HgSiS4", "space_group": "Pmn2_1", "lattice_lengths_A": [7.58, 6.42, 6.249], "face": "(010)", "cells_in_the_ending": 1, "outer_planes_before_relaxing": "Cu₂S₂, SiS at 0.9 Å, HgS at 1.2 Å", "on_the_relaxed_bare_face": "each element's outermost atom lies at a depth of 0.0 Å for S, 0.8 Å for Cu, 1.0 Å for Si and 1.2 Å for Hg", "note": "The lattice lengths are the unstrained crystal's, and the bare levels the strained film's.", "hse06_gap_eV": 1.64, "r2scan_rvv10_gap_without_spin_orbit_coupling_eV": 0.74, "spin_orbit_coupling_included": true, "bare_ionisation_energy_eV": 5.94, "bare_electron_affinity_eV": 4.3}, "fit": "2 cells of Cu₂HgSiS₄(010) on 6 of GeSb₂Te₄(0001), with [100] along [10-10], in 94.3 Å² and 212 atoms; the film is strained by +2.2% and −2.7% in the plane and +0.7% along its normal", "values": {"valence_offset_eV": -1.29, "conduction_offset_eV": 0.23, "work_of_separation_J_per_m2": 0.27, "shortest_distance_across_A": 3.51, "interface_dipole_eV": 0.07, "alignment": "straddling (type I), with the lower conduction edge in GeSb₂Te₄ and the higher valence edge in GeSb₂Te₄"}, "standard_errors": {}, "definitions": {"valence_offset_eV": "The film's valence edge less the substrate's.", "conduction_offset_eV": "The film's conduction edge less the substrate's.", "work_of_separation_J_per_m2": "The energy to part the interface into two relaxed slabs, with the film still strained.", "shortest_distance_across_A": "The shortest distance between an atom of the substrate and one of the film.", "interface_dipole_eV": "How far joining raises the film's levels against the substrate's, from where a common vacuum level puts them."}, "search": ["the learned potential PET-MAD, with D3's dispersion, relaxed 32 placings, and has a work of separation of 0.29 J/m² for this one", "GeSb₂Te₄ ends, before relaxing and in one cell of its face, in Te, Sb at 1.7 Å", "Cu₂HgSiS₄ ends, before relaxing and in one cell of its face, in Cu₂S₂, SiS at 0.9 Å, HgS at 1.2 Å"], "other_endings": [], "bonding": "shortest distance across 3.51 Å (S–Te, the film's atom first); contacts within 1.17 times their covalent radii and 0.7 Å of both atoms' shortest: none", "structure": {"cell_A": [[0.0, 7.378, 0.0], [-12.78, 0.0, 0.0], [0.0, 0.0, 64.8]], "symbols": "Te Sb Te Ge Te Sb Te Te Sb Te Ge Te Sb Te Te Sb Te Ge Te Sb Te Te Sb Te Ge Te Sb Te Te Sb Te Ge Te Sb Te Te Sb Te Ge Te Sb Te Te Sb Te Ge Te Sb Te Te Sb Te Ge Te Sb Te Te Sb Te Ge Te Sb Te Te Sb Te Ge Te Sb Te Te Sb Te Ge Te Sb Te Te Sb Te Ge Te Sb Te S S Cu Cu S Si Hg S S Hg Si S Cu Cu S S S S Cu Cu S Si Hg S S Hg Si S Cu Cu S S S S Cu Cu S Si Hg S S Hg Si S Cu Cu S S S S Cu Cu S Si Hg S S Hg Si S Cu Cu S S S S Cu Cu S Si Hg S S Hg Si S Cu Cu S S S S Cu Cu S Si Hg S S Hg Si S Cu Cu S S S S Cu Cu S Si Hg S S Hg Si S Cu Cu S S S S Cu Cu S Si Hg S S Hg Si S Cu Cu S S", "substrate_atoms": 84, "positions_from_the_learned_potential_A": [[-8.52, 2.46, 6.76], [-6.38, 1.23, 8.46], [-8.52, 0.0, 10.47], [-8.52, 2.46, 12.13], [-6.39, 1.23, 13.82], [-6.39, 3.69, 15.83], [-8.52, 2.46, 17.53], [-6.39, 1.23, 20.48], [-8.52, 0.0, 22.18], [-8.52, 2.46, 24.19], [-6.39, 1.23, 25.88], [-6.39, 3.7, 27.52], [-8.52, 2.47, 29.53], [-6.4, 1.24, 31.21], [-10.65, 6.15, 6.76], [-8.51, 4.92, 8.46], [-10.65, 3.69, 10.47], [-10.65, 6.15, 12.13], [-8.52, 4.92, 13.82], [-8.52, 7.38, 15.83], [-10.65, 6.15, 17.53], [-8.52, 4.92, 20.48], [-10.65, 3.69, 22.18], [-10.65, 6.15, 24.19], [-8.52, 4.92, 25.88], [-8.53, 0.0, 27.54], [-10.65, 6.15, 29.57], [-8.52, 4.93, 31.3], [-4.26, 2.46, 6.76], [-2.12, 1.23, 8.46], [-4.26, 0.0, 10.47], [-4.26, 2.46, 12.13], [-2.13, 1.23, 13.82], [-2.13, 3.69, 15.83], [-4.26, 2.46, 17.53], [-2.13, 1.23, 20.48], [-4.26, 0.0, 22.18], [-4.26, 2.46, 24.19], [-2.13, 1.23, 25.88], [-2.13, 3.7, 27.52], [-4.26, 2.46, 29.53], [-2.15, 1.24, 31.23], [-6.39, 6.15, 6.76], [-4.25, 4.92, 8.46], [-6.39, 3.69, 10.47], [-6.39, 6.15, 12.13], [-4.26, 4.92, 13.82], [-4.26, 7.38, 15.83], [-6.39, 6.15, 17.53], [-4.26, 4.92, 20.48], [-6.39, 3.69, 22.18], [-6.39, 6.15, 24.19], [-4.26, 4.92, 25.88], [-4.27, 7.37, 27.52], [-6.4, 6.15, 29.55], [-4.25, 4.91, 31.21], [-12.78, 2.46, 6.76], [-10.64, 1.23, 8.46], [-12.78, 0.0, 10.47], [-12.78, 2.46, 12.13], [-10.65, 1.23, 13.82], [-10.65, 3.69, 15.83], [-12.78, 2.46, 17.53], [-10.65, 1.23, 20.48], [-12.78, 0.0, 22.18], [-12.78, 2.46, 24.19], [-10.65, 1.23, 25.88], [-10.66, 3.68, 27.51], [-0.01, 2.48, 29.54], [-10.64, 1.23, 31.18], [-2.13, 6.15, 6.76], [-12.77, 4.92, 8.46], [-2.13, 3.69, 10.47], [-2.13, 6.15, 12.13], [-0.0, 4.92, 13.82], [-0.0, 7.38, 15.83], [-2.13, 6.15, 17.53], [-0.0, 4.92, 20.48], [-2.13, 3.69, 22.18], [-2.13, 6.15, 24.19], [-0.0, 4.92, 25.88], [-12.77, 0.0, 27.54], [-2.13, 6.15, 29.55], [-0.02, 4.93, 31.28], [-1.25, 6.61, 58.04], [-1.25, 3.24, 58.04], [-11.95, 6.65, 57.28], [-11.95, 3.18, 57.27], [-10.6, 4.92, 57.46], [-2.09, 4.92, 57.05], [-8.56, 1.24, 56.78], [-11.11, 1.23, 56.6], [-1.64, 4.92, 54.93], [-11.86, 4.92, 54.98], [-11.72, 1.23, 54.55], [-1.08, 1.23, 54.4], [-8.59, 6.74, 53.68], [-8.59, 3.1, 53.68], [-10.88, 6.9, 53.58], [-10.88, 2.94, 53.58], [-1.29, 6.58, 51.57], [-1.29, 3.25, 51.57], [-11.79, 6.78, 51.48], [-11.79, 3.06, 51.48], [-10.68, 4.92, 50.71], [-2.15, 4.92, 50.53], [-8.65, 1.23, 50.31], [-11.19, 1.23, 50.24], [-1.6, 4.92, 48.46], [-11.84, 4.92, 48.39], [-11.74, 1.23, 48.16], [-1.1, 1.23, 47.99], [-8.59, 6.75, 47.22], [-8.59, 3.09, 47.22], [-10.88, 6.95, 47.13], [-10.88, 2.89, 47.13], [-1.29, 6.58, 45.11], [-1.29, 3.25, 45.11], [-11.79, 6.78, 45.02], [-11.79, 3.06, 45.01], [-10.68, 4.92, 44.24], [-2.15, 4.92, 44.07], [-8.65, 1.23, 43.85], [-11.19, 1.23, 43.78], [-1.6, 4.92, 42.0], [-11.84, 4.92, 41.93], [-11.74, 1.23, 41.7], [-1.1, 1.23, 41.53], [-8.59, 6.75, 40.76], [-8.59, 3.09, 40.76], [-10.88, 6.95, 40.67], [-10.88, 2.89, 40.67], [-1.3, 6.63, 38.64], [-1.3, 3.22, 38.64], [-11.8, 6.78, 38.56], [-11.8, 3.07, 38.57], [-10.66, 4.92, 37.84], [-2.15, 4.92, 37.68], [-8.67, 1.23, 37.26], [-11.23, 1.24, 37.33], [-1.56, 4.92, 35.61], [-11.81, 4.93, 35.52], [-11.67, 1.24, 35.22], [-1.0, 1.23, 34.79], [-8.75, 6.86, 34.93], [-8.75, 2.98, 34.92], [-10.84, 6.91, 34.25], [-10.85, 2.94, 34.25], [-7.64, 6.61, 58.04], [-7.64, 3.24, 58.04], [-5.56, 6.65, 57.28], [-5.56, 3.18, 57.27], [-4.21, 4.92, 57.46], [-8.48, 4.92, 57.05], [-2.17, 1.24, 56.78], [-4.72, 1.23, 56.6], [-8.03, 4.92, 54.93], [-5.47, 4.92, 54.98], [-5.33, 1.23, 54.55], [-7.47, 1.23, 54.4], [-2.2, 6.74, 53.68], [-2.2, 3.1, 53.68], [-4.49, 6.9, 53.58], [-4.49, 2.94, 53.58], [-7.68, 6.58, 51.57], [-7.68, 3.25, 51.57], [-5.4, 6.78, 51.48], [-5.4, 3.06, 51.48], [-4.29, 4.92, 50.71], [-8.54, 4.92, 50.53], [-2.26, 1.23, 50.31], [-4.8, 1.23, 50.24], [-7.99, 4.92, 48.46], [-5.45, 4.92, 48.39], [-5.35, 1.23, 48.16], [-7.49, 1.23, 47.99], [-2.2, 6.75, 47.22], [-2.2, 3.09, 47.22], [-4.49, 6.95, 47.13], [-4.49, 2.89, 47.13], [-7.68, 6.58, 45.11], [-7.68, 3.25, 45.11], [-5.4, 6.78, 45.02], [-5.4, 3.06, 45.01], [-4.29, 4.92, 44.24], [-8.54, 4.92, 44.07], [-2.26, 1.23, 43.85], [-4.8, 1.23, 43.78], [-7.99, 4.92, 42.0], [-5.45, 4.92, 41.93], [-5.35, 1.23, 41.7], [-7.49, 1.23, 41.53], [-2.2, 6.75, 40.76], [-2.2, 3.09, 40.76], [-4.49, 6.95, 40.67], [-4.49, 2.89, 40.67], [-7.69, 6.63, 38.64], [-7.69, 3.21, 38.65], [-5.41, 6.78, 38.56], [-5.41, 3.06, 38.57], [-4.29, 4.92, 37.81], [-8.53, 4.92, 37.68], [-2.29, 1.23, 37.25], [-4.85, 1.23, 37.33], [-7.92, 4.92, 35.62], [-5.38, 4.93, 35.45], [-5.3, 1.24, 35.22], [-7.42, 1.23, 34.79], [-2.37, 6.88, 34.94], [-2.37, 2.96, 34.93], [-4.45, 6.95, 34.21], [-4.45, 2.91, 34.22]], "relaxed_positions_A": [[-8.52, 2.46, 6.76], [-6.38, 1.23, 8.46], [-8.52, 0.0, 10.47], [-8.52, 2.46, 12.13], [-6.39, 1.23, 13.82], [-6.39, 3.69, 15.83], [-8.52, 2.46, 17.53], [-6.39, 1.23, 20.48], [-8.52, 0.0, 22.18], [-8.52, 2.46, 24.19], [-6.39, 1.23, 25.88], [-6.38, 3.7, 27.54], [-8.51, 2.48, 29.54], [-6.4, 1.26, 31.24], [-10.65, 6.15, 6.76], [-8.51, 4.92, 8.46], [-10.65, 3.69, 10.47], [-10.65, 6.15, 12.13], [-8.52, 4.92, 13.82], [-8.52, 7.38, 15.83], [-10.65, 6.15, 17.53], [-8.52, 4.92, 20.48], [-10.65, 3.69, 22.18], [-10.65, 6.15, 24.19], [-8.52, 4.92, 25.88], [-8.53, 0.01, 27.58], [-10.65, 6.15, 29.58], [-8.51, 4.94, 31.32], [-4.26, 2.46, 6.76], [-2.12, 1.23, 8.46], [-4.26, 0.0, 10.47], [-4.26, 2.46, 12.13], [-2.13, 1.23, 13.82], [-2.13, 3.69, 15.83], [-4.26, 2.46, 17.53], [-2.13, 1.23, 20.48], [-4.26, 0.0, 22.18], [-4.26, 2.46, 24.19], [-2.13, 1.23, 25.88], [-2.13, 3.7, 27.55], [-4.26, 2.46, 29.55], [-2.14, 1.25, 31.25], [-6.39, 6.15, 6.76], [-4.25, 4.92, 8.46], [-6.39, 3.69, 10.47], [-6.39, 6.15, 12.13], [-4.26, 4.92, 13.82], [-4.26, 7.38, 15.83], [-6.39, 6.15, 17.53], [-4.26, 4.92, 20.48], [-6.39, 3.69, 22.18], [-6.39, 6.15, 24.19], [-4.26, 4.92, 25.88], [-4.27, 7.37, 27.56], [-6.4, 6.16, 29.57], [-4.24, 4.92, 31.22], [-12.78, 2.46, 6.76], [-10.64, 1.23, 8.46], [-12.78, 0.0, 10.47], [-12.78, 2.46, 12.13], [-10.65, 1.23, 13.82], [-10.65, 3.69, 15.83], [-12.78, 2.46, 17.53], [-10.65, 1.23, 20.48], [-12.78, 0.0, 22.18], [-12.78, 2.46, 24.19], [-10.65, 1.23, 25.88], [-10.65, 3.69, 27.54], [-0.01, 2.48, 29.54], [-10.63, 1.25, 31.18], [-2.13, 6.15, 6.76], [-12.77, 4.92, 8.46], [-2.13, 3.69, 10.47], [-2.13, 6.15, 12.13], [0.0, 4.92, 13.82], [0.0, 7.38, 15.83], [-2.13, 6.15, 17.53], [0.0, 4.92, 20.48], [-2.13, 3.69, 22.18], [-2.13, 6.15, 24.19], [0.0, 4.92, 25.88], [-12.77, 0.01, 27.57], [-2.12, 6.16, 29.56], [-0.03, 4.94, 31.29], [-1.27, 6.61, 58.06], [-1.26, 3.25, 58.06], [-11.97, 6.66, 57.3], [-11.97, 3.18, 57.29], [-10.61, 4.92, 57.48], [-2.1, 4.93, 57.08], [-8.57, 1.24, 56.8], [-11.13, 1.23, 56.62], [-1.65, 4.92, 54.95], [-11.87, 4.92, 55.0], [-11.74, 1.23, 54.57], [-1.09, 1.23, 54.42], [-8.61, 6.75, 53.7], [-8.61, 3.1, 53.71], [-10.89, 6.9, 53.6], [-10.89, 2.95, 53.6], [-1.31, 6.58, 51.59], [-1.31, 3.26, 51.59], [-11.8, 6.78, 51.5], [-11.8, 3.06, 51.5], [-10.69, 4.92, 50.73], [-2.17, 4.92, 50.56], [-8.66, 1.23, 50.33], [-11.2, 1.23, 50.26], [-1.62, 4.92, 48.48], [-11.85, 4.92, 48.41], [-11.75, 1.23, 48.18], [-1.11, 1.23, 48.01], [-8.6, 6.75, 47.24], [-8.61, 3.09, 47.24], [-10.89, 6.95, 47.15], [-10.89, 2.9, 47.15], [-1.31, 6.58, 45.13], [-1.31, 3.26, 45.13], [-11.8, 6.78, 45.04], [-11.8, 3.06, 45.03], [-10.69, 4.92, 44.26], [-2.17, 4.92, 44.09], [-8.66, 1.23, 43.87], [-11.2, 1.23, 43.8], [-1.62, 4.92, 42.02], [-11.85, 4.92, 41.95], [-11.75, 1.23, 41.72], [-1.11, 1.23, 41.55], [-8.6, 6.75, 40.78], [-8.61, 3.09, 40.78], [-10.89, 6.95, 40.69], [-10.89, 2.9, 40.69], [-1.32, 6.62, 38.66], [-1.32, 3.22, 38.66], [-11.81, 6.78, 38.57], [-11.81, 3.07, 38.57], [-10.66, 4.92, 37.85], [-2.16, 4.92, 37.68], [-8.64, 1.23, 37.27], [-11.21, 1.23, 37.37], [-1.55, 4.92, 35.61], [-11.79, 4.93, 35.51], [-11.66, 1.24, 35.26], [-1.02, 1.23, 34.87], [-8.75, 6.85, 34.9], [-8.75, 2.99, 34.9], [-10.86, 6.92, 34.26], [-10.87, 2.93, 34.26], [-7.66, 6.61, 58.06], [-7.65, 3.25, 58.06], [-5.58, 6.66, 57.3], [-5.58, 3.18, 57.29], [-4.22, 4.92, 57.48], [-8.49, 4.93, 57.08], [-2.18, 1.24, 56.8], [-4.74, 1.23, 56.62], [-8.04, 4.92, 54.95], [-5.48, 4.92, 55.0], [-5.35, 1.23, 54.57], [-7.48, 1.23, 54.42], [-2.22, 6.75, 53.7], [-2.22, 3.1, 53.71], [-4.5, 6.9, 53.6], [-4.5, 2.95, 53.6], [-7.7, 6.58, 51.59], [-7.7, 3.26, 51.59], [-5.41, 6.78, 51.5], [-5.41, 3.06, 51.5], [-4.3, 4.92, 50.73], [-8.56, 4.92, 50.56], [-2.27, 1.23, 50.33], [-4.81, 1.23, 50.26], [-8.01, 4.92, 48.48], [-5.46, 4.92, 48.41], [-5.37, 1.23, 48.18], [-7.5, 1.23, 48.01], [-2.21, 6.75, 47.24], [-2.22, 3.09, 47.24], [-4.5, 6.95, 47.15], [-4.5, 2.9, 47.15], [-7.7, 6.58, 45.13], [-7.7, 3.26, 45.13], [-5.41, 6.78, 45.04], [-5.41, 3.06, 45.03], [-4.3, 4.92, 44.26], [-8.56, 4.92, 44.09], [-2.27, 1.23, 43.87], [-4.81, 1.23, 43.8], [-8.01, 4.92, 42.02], [-5.46, 4.92, 41.95], [-5.37, 1.23, 41.72], [-7.5, 1.23, 41.55], [-2.21, 6.75, 40.78], [-2.22, 3.09, 40.78], [-4.5, 6.95, 40.69], [-4.5, 2.9, 40.69], [-7.7, 6.63, 38.67], [-7.7, 3.22, 38.67], [-5.42, 6.77, 38.57], [-5.42, 3.07, 38.57], [-4.29, 4.92, 37.81], [-8.53, 4.92, 37.69], [-2.26, 1.23, 37.28], [-4.83, 1.23, 37.35], [-7.92, 4.92, 35.63], [-5.36, 4.93, 35.43], [-5.29, 1.24, 35.25], [-7.43, 1.23, 34.85], [-2.37, 6.87, 34.9], [-2.37, 2.97, 34.9], [-4.47, 6.95, 34.21], [-4.47, 2.9, 34.22]], "largest_force_eV_per_A": 0.049}, "notes_on_the_results": {"warnings": ["Spin–orbit coupling may close or invert GeSb₂Te₄'s gap, so its edges may be out by a few tenths of an eV.", "The comparison with measurements had no search of the whole zone, and took every spin–orbit shift from r²SCAN, so it doesn't test how the edges of GeSb₂Te₄ are found here."]}, "run_times": ["structure search with the learned potential PET-MAD and D3 (212 atoms): 254 s on 16 vCPUs (Intel Xeon).", "r²SCAN+rVV10 potentials and edges of a bulk crystal in our DFT code, 2 runs (7 to 16 atoms): 8 to 18 s each on 16 vCPUs (AMD EPYC, Intel Xeon).", "HSE06 band edges of a bulk crystal in our DFT code, 2 runs (7 to 16 atoms): 9 to 31 s each on 16 vCPUs (AMD EPYC).", "r²SCAN+rVV10 relaxation of a slab in our DFT code, 3 runs (84 to 212 atoms): 55 to 614 s each on 16 vCPUs (AMD EPYC, Intel Xeon).", "r²SCAN+rVV10 single point of a slab in our DFT code, 3 runs (84 to 212 atoms): 60 to 622 s each on 16 vCPUs (AMD EPYC).", "HSE06 band edges of GeSb₂Te₄, at listed points and over the zone, in our DFT code (7 atoms): 35 s on 16 vCPUs (Intel Xeon).", "HSE06 band edges of GeSb₂Te₄ over the zone, without and with spin–orbit coupling, each started from r²SCAN, in our DFT code (7 atoms): 131 s on 16 vCPUs (Intel Xeon).", "HSE06 band edges of Cu₂HgSiS₄, at listed points and over the zone, in our DFT code (16 atoms): 17 s on 16 vCPUs (AMD EPYC)."]}